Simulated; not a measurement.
{"property": "how strain changes a point defect's energies", "host": "germanium", "formula": "Ge", "defect": "N on a site of Ge paired with Sb on a site of Ge", "symbol": "N_Ge–Sb_Ge", "method": "Plane-wave PAW DFT, in a supercell of 256 sites with one k-point away from Γ, Gaussian smearing of 0.01 eV and no symmetry, at 0 K and without vibrations, dispersion or spin–orbit coupling. Each charge starts from its own lowest site, structure and spin, which a search of many sites, rebonded shapes and random moves had found in r²SCAN and HSE06, without strain and with an older build. HSE06 relaxed the atoms to 0.005 eV/Å without strain, and to 0.01 at each strain of the series. DD-r²SCAN and r²SCAN each moved the atoms again, without strain. Each method has its own lattice and elastic constants, and its cutoff's middle is 510 eV in HSE06, 570 eV in DD-r²SCAN and 570 eV in r²SCAN. DD-r²SCAN is a dielectric-dependent global hybrid on r²SCAN, whose 5.8% of exact exchange is the inverse of r²SCAN's optical permittivity. Each relaxed cell was searched for lower electronic states. A strained one starts from the unstrained structure and magnetic order, so another form may come lower under strain. Dipoles come from the stress less the perfect supercell's, averaged over the defect's own symmetry.", "known_error": "Against measurements, and as a share of their mean size, HSE06 missed the volumes of 12 dopants in Si, Ge, GaAs and diamond by 20% on average, the pressure shifts of 16 levels in Si, Ge, GaAs and InP by 19%, and the traceless dipoles of 6 defects in Si and diamond by 26%, with every clear sign right. Most of those levels' shifts are largely the band's own. No other host was checked, and so no oxide or nitride.", "definitions": "Strain and stress are positive in tension. The conventional cell's a lies along x and its b in the plane of x and y, and tensors are listed as xx, yy, zz, yz, xz and xy. The elastic dipole is minus the formation energy's slope in the strain, with the atoms' chemical potentials fixed. The relaxation volume is that energy's slope in the pressure, where 1 Å³ is 6.24 meV/GPa. It's the crystal's change of volume at a fixed number of sites. An atom's listed neighbours are only its nearest, and may leave out bonds that are over about a tenth longer. Germanium's gap and conduction edge are taken at L, as in the real crystal, though a method can put Γ lower. Under biaxial strain the crystal is a film on the named plane with a free face, and under uniaxial stress a bar along the named direction with free sides, both by linear elasticity. Slopes are for the printed orientation under each equivalent plane or direction. The series takes at each sign the one that lowers the energy most, as if the defect could turn.", "notes": ["In this host relaxation volumes, and the slopes that follow from them, depend on the supercell's size. In r²SCAN a larger supercell changed 9 of 13 tested states' relaxation volumes in this host by 12 to 36%."], "host_crystal": {"space_group": "Fd-3m", "a_b_c_Å": {"HSE06": [5.686, 5.686, 5.686], "DD-r²SCAN": [5.667, 5.667, 5.667], "r²SCAN": [5.676, 5.676, 5.676]}, "volume_per_atom_Å3": {"HSE06": 22.98, "DD-r²SCAN": 22.75, "r²SCAN": 22.86}, "bulk_modulus_GPa": {"HSE06": 72, "DD-r²SCAN": 74, "r²SCAN": 72}, "elastic_constants_in_HSE06_GPa": {"C11": 128, "C12": 44, "C44": 68}, "band_gap_eV": {"HSE06": 0.74, "DD-r²SCAN": 0.67, "r²SCAN": 0.43}, "gap_under_pressure_meV_per_GPa": {"HSE06": 51.2, "DD-r²SCAN": 48.4, "r²SCAN": 46.5}}, "states": [{"charge": 0, "net_spin_μB": 0, "structure_in_HSE06": {"point_group_within_0.04_Å": "3m", "in_words": "One Sb has 3 Ge at 2.62 Å, and lies 0.19 Å from a site of Ge, which in the perfect crystal has 4 neighbours at a mean 2.46 Å. One N has 3 Ge at 1.94 Å, and lies 0.89 Å from a site of Ge, which in the perfect crystal has 4 neighbours at a mean 2.46 Å. The host's other largest moves are Ge by 0.40 Å, Ge by 0.39 Å and Ge by 0.39 Å.", "nearest_atoms_Å": ["Sb -0.91 0.91 -0.91", "N 0.91 -0.91 0.91", "Ge -0.65 -1.72 1.72", "Ge 1.72 0.65 1.72", "Ge 1.72 -1.72 -0.65", "Ge -2.53 -0.37 -2.53", "Ge 0.37 2.53 -2.53", "Ge -2.53 2.53 0.37"]}, "Bader_charges_and_volumes_in_HSE06": "Sb +0.01 e and 32.5 Å³; N -1.53 e and 15.4 Å³", "elastic_dipole_eV": {"HSE06": [-5.3, -5.3, -5.3, -6.5, 6.5, -6.5], "DD-r²SCAN": [-4.7, -4.7, -4.7, -6.4, 6.4, -6.4], "r²SCAN": [-4.5, -4.5, -4.5, -6.2, 6.2, -6.2]}, "relaxation_volume_Å3": {"HSE06": -11.8, "DD-r²SCAN": -10.3, "r²SCAN": -10.0}, "slopes_of_the_formation_energy": {"meV_per_%_of_biaxial_strain": {"(0 0 1), (0 1 0), (1 0 0)": {"HSE06": 69, "DD-r²SCAN": 62, "r²SCAN": 59}}, "meV_per_%_of_strain_under_uniaxial_stress": {"[1 1 0], [1 0 -1], [0 1 1]": {"HSE06": 100, "DD-r²SCAN": 96, "r²SCAN": 92}, "[1 -1 0], [1 0 1], [0 1 -1]": {"HSE06": -32, "DD-r²SCAN": -35, "r²SCAN": -34}}}}], "agreement_of_the_methods": "Each of the defect's volumes and slopes has 3 methods. Of the 4 that aren't close to zero, they agree on every sign, and their range is a median 12% of the largest size.", "series_in_HSE06": {"hydrostatic_pressure": {"volume_change_%": [-1.5, 0.0, 1.5], "pressure_GPa": [1.12, 0.0, -1.04], "band_gap_eV": [0.796, 0.74, 0.686], "charge_0": {"change_in_formation_energy_meV": [-83, 0, 76], "mean_distance_from_Sb_to_its_3_nearest_Ge_Å": [2.61, 2.62, 2.63], "mean_distance_from_N_to_its_3_nearest_Ge_Å": [1.932, 1.938, 1.944]}}, "biaxial_strain_on_(0 0 1)_unless_another_is_named": {"strain_%": [-2.0, -1.0, 0.0, 1.0, 2.0], "stress_GPa": [-3.05, -1.47, 0.0, 1.36, 2.62], "volume_change_per_unit_strain": 1.3, "band_gap_eV": [0.714, 0.735, 0.74, 0.598, 0.45], "charge_0": {"change_in_formation_energy_meV": [-179, -79, 0, 60, 104], "mean_distance_from_Sb_to_its_3_nearest_Ge_Å": [2.605, 2.612, 2.62, 2.628, 2.637], "mean_distance_from_N_to_its_3_nearest_Ge_Å": [1.927, 1.932, 1.938, 1.943, 1.949]}}, "uniaxial_stress_along_[1 1 0]_unless_another_is_named": {"strain_%": [-1.0, 0.0, 1.0], "stress_GPa": [-1.42, 0.0, 1.35], "volume_change_per_unit_strain": 0.64, "band_gap_eV": [0.639, 0.74, 0.615], "charge_0": {"direction": ["[1 1 0]", null, "[1 -1 0]"], "change_in_formation_energy_meV": [-104, 0, -38], "mean_distance_from_Sb_to_its_3_nearest_Ge_Å": [2.614, 2.62, 2.622], "mean_distance_from_N_to_its_3_nearest_Ge_Å": [1.933, 1.938, 1.939]}}}, "run_times": ["HSE06 relaxation and search for lower states of the perfect supercell, in the DFT code (256 atoms): 115 s on one H200.", "HSE06 relaxation and search for lower states, in the DFT code (256 atoms): 133 s on one H100.", "HSE06 relaxations and searches for lower states under strain of the perfect supercell, in the DFT code (256 atoms): 223 s on one H100.", "HSE06 relaxations and searches for lower states under strain of the perfect supercell, in the DFT code, 3 runs (256 atoms): 217 to 415 s each on one H200.", "HSE06 relaxations and searches for lower states under strain, in the DFT code (256 atoms): 1,045 s on one H100.", "DD-r²SCAN relaxation and search for lower states of the perfect supercell, in the DFT code (256 atoms): 132 s on one H200.", "DD-r²SCAN relaxation and search for lower states, in the DFT code (256 atoms): 164 s on one H100.", "r²SCAN relaxation and search for lower states of the perfect supercell, in the DFT code (256 atoms): 295 s on 32 vCPUs (AMD EPYC).", "r²SCAN relaxation and search for lower states, in the DFT code (256 atoms): 772 s on 32 vCPUs (AMD EPYC 9755)."]}